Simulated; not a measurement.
{"series": "Paramagnetic K on a cation's site, where that cation's formal charge and the defect's charge add to +2, with S = 1/2", "what_changes": "the host or the site, and with them perhaps the atom that holds the spin", "about": "These values are gathered from the members' own records, and the series may have further members that aren't given here. A pair of members is compared in the methods that have both. The methods disagree on it if two put it in opposite orders, each by more than any stated margin, and it's otherwise too close to tell if one is within that margin. Signs are counted likewise. A percentage is null where the mean size is within the margin. Agreement between methods doesn't show that they're right.", "quantities": [{"quantity": "the isotropic hyperfine coupling of ³⁹K, in MHz", "methods_and_checks": ["These are calculated by DFT in VASP, in HSE06, a dielectric-dependent PBE0, r²SCAN and PBEsol, all at HSE06's static structure, with no spin–orbit coupling. Even in the hybrids, a small isotropic part can be off by tens of per cent or more for that reason, as each record's tests on radicals show. Each cell has one k-point. For the same spin density a coupling goes as 1/S. Against measured couplings, HSE06's median error in size was 7% for nuclei other than transition-metal guests' own, which passed our check, and 39% for those, which missed it: d³ and d⁵ ions were too small, and the d⁷ and d⁸ ions of Co, Ni and Cu too large."], "members": [{"member": "K_Al(-1) in wurtzite AlN", "HSE06": 13.9, "DD-PBE0": 13.5}, {"member": "K_Ga(-1) in wurtzite GaN", "HSE06": 12.2, "DD-PBE0": 8.38, "r²SCAN": 6.89, "PBEsol": -4.57}, {"member": "K_Ga(-1) in β-Ga₂O₃", "note": "on site 2 of Ga's 2 kinds (6 O at a mean 2.00 Å in the crystal); never the lowest charge", "HSE06": 8.98, "DD-PBE0": 9.4, "r²SCAN": 6.14, "PBEsol": 1.27}, {"member": "K_Zn(0) in wurtzite ZnO", "note": "no value for PBEsol, whose state differs from HSE06's", "HSE06": 5.71, "DD-PBE0": 4.76, "r²SCAN": -0.71}]}, {"quantity": "the net spin in the space that is nearer to the guest than to any other atom, in electrons", "methods_and_checks": ["These are calculated by DFT in VASP, in HSE06, a dielectric-dependent PBE0, r²SCAN and PBEsol, all at HSE06's static structure, with no spin–orbit coupling. Even in the hybrids, a small isotropic part can be off by tens of per cent or more for that reason, as each record's tests on radicals show. Each cell has one k-point. For the same spin density a coupling goes as 1/S. Against measured couplings, HSE06's median error in size was 7% for nuclei other than transition-metal guests' own, which passed our check, and 39% for those, which missed it: d³ and d⁵ ions were too small, and the d⁷ and d⁸ ions of Co, Ni and Cu too large."], "members": [{"member": "K_Al(-1) in wurtzite AlN", "HSE06": 0.049, "DD-PBE0": 0.049, "r²SCAN": 0.049, "PBEsol": 0.052}, {"member": "K_Ga(-1) in wurtzite GaN", "HSE06": 0.043, "DD-PBE0": 0.043, "r²SCAN": 0.042, "PBEsol": 0.044}, {"member": "K_Ga(-1) in β-Ga₂O₃", "note": "on site 2 of Ga's 2 kinds (6 O at a mean 2.00 Å in the crystal); never the lowest charge", "HSE06": 0.025, "DD-PBE0": 0.025, "r²SCAN": 0.025, "PBEsol": 0.027}, {"member": "K_Zn(0) in wurtzite ZnO", "note": "no value for PBEsol, whose state differs from HSE06's", "HSE06": 0.023, "DD-PBE0": 0.023, "r²SCAN": 0.011}], "agreement": {"margin": 0.02, "all methods": {"on_each_member's_sign": {"agree": 3, "disagree": 0, "too_close_to_tell": 1}, "on_each_pair's_order": {"agree": 2, "disagree": 0, "too_close_to_tell": 4}}, "DD-PBE0 against HSE06": {"on_each_member's_sign": {"agree": 4, "disagree": 0}, "on_each_pair's_order": {"agree": 2, "disagree": 0, "too_close_to_tell": 4}, "mean_difference": 0.0, "mean_absolute_difference_as_percent_of_the_mean_size": 0.0, "mean_absolute_difference_in_changes_between_members_as_percent_of_their_mean_size": null}, "r²SCAN against HSE06": {"on_each_member's_sign": {"agree": 3, "disagree": 0, "too_close_to_tell": 1}, "on_each_pair's_order": {"agree": 2, "disagree": 0, "too_close_to_tell": 4}, "mean_difference": -0.00325, "mean_absolute_difference_as_percent_of_the_mean_size": 9.3, "mean_absolute_difference_in_changes_between_members_as_percent_of_their_mean_size": null}, "PBEsol against HSE06": {"on_each_member's_sign": {"agree": 3, "disagree": 0}, "on_each_pair's_order": {"agree": 1, "disagree": 0, "too_close_to_tell": 2}, "mean_difference": 0.002, "mean_absolute_difference_as_percent_of_the_mean_size": 5.1, "mean_absolute_difference_in_changes_between_members_as_percent_of_their_mean_size": null}}}]}